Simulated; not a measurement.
{"formula": "HgPdCl6", "space_group": "P-31c", "property": "orbital make-up of the electronic states", "method": {"name": "r²SCAN+rVV10, with Löwdin's projections of the states", "program": "our DFT code", "known_error": "In our tests on 61 crystals, our DFT code and VASP agreed within 0.05 eV on a centre and 1 point on a share nine times in ten, but another choice of orbitals often changes a share by 10 to 60% of itself, and typically moves a centre by 0.1 eV, or by 0.3 for an early metal's d and 0.7 for a metal's p."}, "notes": ["Our DFT code projects the states on free atoms' orbitals, made orthogonal by Löwdin's method, and our own script averages over energy, so counts and shares are approximate.", "A shell's centre is the mean energy of the middle 80% of its filled states, over all its element's atoms, and its marks are the means around their 10% and 90% points. Its count includes its share of the bonds, so a formally empty shell has one too.", "Energies are from the valence-band top, and states are counted down to −12 eV, or −17 for Hg 5d and Cl 3p. A shell may have gaps between its marks, so its centre is a mean and needn't be a level. Weight in a distant band can pull a mark far out, and the centre too.", "The shares of the highest filled and the lowest empty state are means over any states that are degenerate with them. Those within 0.3 eV can differ, since a flatter band nearby can outweigh that state.", "The rest of the states lies in shells that aren't named, such as most elements' outer s, or in no orbital, as between the atoms. Most metals' empty p shells aren't projected on, so their neighbours' counts and shares take in part of that weight.", "These states are calculated without spin–orbit coupling, which would split Hg 5d.", "The remaining notes are on the crystal's structure and ground state.", "In our tests on compounds of Rh, Ir, Pd, Pt or Au with oxygen or a halogen, the gap in r²SCAN+rVV10 was typically 30 to 50% narrower than HSE06's, which may itself be too wide."], "caution": "The crystal's structure or ground state is in some doubt; see the notes after the results.", "values": {"filled_shells": {"Hg 5d": {"electrons_per_atom": 10.0, "centre_eV": -5.18, "lower_mark_eV": -5.7, "upper_mark_eV": -3.0}, "Pd 4d": {"electrons_per_atom": 8.2, "centre_eV": -3.85, "lower_mark_eV": -5.2, "upper_mark_eV": -1.1}, "Cl 3p": {"electrons_per_atom": 5.4, "centre_eV": -2.0, "lower_mark_eV": -4.8, "upper_mark_eV": -0.4}}, "shares_within_0.3_eV_of_the_valence_band_top_percent": {"Cl 3p": 86, "Hg 5d": 11, "Pd 4d": 3, "the rest": 1}, "shares_within_0.3_eV_of_the_conduction_band_bottom_percent": {"Cl 3p": 62, "Pd 4d": 34, "the rest": 4}, "shares_of_the_highest_filled_state_percent": {"Cl 3p": 85, "Hg 5d": 11, "Pd 4d": 3}, "shares_of_the_lowest_empty_state_percent": {"Cl 3p": 61, "Pd 4d": 35, "the rest": 4}}, "structure": {"cell": {"a": 6.429, "c": 11.168}, "sites": [["Hg", "2a", 0, 0, 0.25], ["Pd", "2c", "1/3", "2/3", 0.25], ["Cl", "12i", 0.0392, 0.3744, 0.1275]], "relaxed_in": "r²SCAN+rVV10", "starting_structure": "a guess, made by putting other elements into another crystal's structure, and relaxing or resizing it with learned potentials"}, "ground_state": {"method": "r²SCAN+rVV10", "program": "our DFT code", "energy_above_hull_meV_per_atom": 6, "magnetic_order": "none"}, "notes_on_the_results": {"notes": ["The remaining notes are on the crystal's structure and ground state.", "The crystal's relaxation began in space group C2/c with 16 atoms in the primitive cell, and ended within 0.03 Å of the higher symmetry of space group P-31c.", "The crystal lies 6 meV per atom above another structure of this formula, one from our own calculations in space group P4_2/m."]}, "run_times": {"this_property": ["Our DFT code, r²SCAN+rVV10 single point with density of states (16 atoms, 75 k-points, 500-point k-mesh for the density of states): 29 s on 16 vCPUs (AMD EPYC)."]}}